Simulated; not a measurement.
{"formula": "LaNi4Ga", "space_group": "Cmmm", "property": "orbital make-up of the electronic states", "method": {"name": "r²SCAN, with Löwdin's projections of the states", "program": "our DFT code", "known_error": "In our tests on 61 crystals, our DFT code and VASP agreed within 0.05 eV on a centre and 1 point on a share nine times in ten, but another choice of orbitals often changes a share by 10 to 60% of itself, and typically moves a centre by 0.1 eV, or by 0.3 for an early metal's d and 0.7 for a metal's p."}, "notes": ["Our DFT code projects the states on free atoms' orbitals, made orthogonal by Löwdin's method, and our own script averages over energy, so counts and shares are approximate.", "A shell's centre is the mean energy of the middle 80% of its filled states, over all its element's atoms, and its marks are the means around their 10% and 90% points. Its count includes its share of the bonds, so a formally empty shell has one too.", "Energies are from the Fermi level, and states are counted down to −12 eV, or −17 for La 5d, Ga 4s and Ga 4p. A shell may have gaps between its marks, so its centre is a mean and needn't be a level. Weight in a distant band can pull a mark far out, and the centre too.", "Densities of states are of both spins, and are converged to about 5%, except beside narrow peaks and in dips. Those at the Fermi level are averaged over about 0.1 eV, so beside a steep edge they take in its tail.", "The rest of the states lies in shells that aren't named, such as most elements' outer s, or in no orbital, as between the atoms. Most metals' empty p shells aren't projected on, so their neighbours' counts and shares take in part of that weight.", "The d shell of La is wide enough to take in part of the neighbours' states, so its weight in the filled states and at the Fermi level can be too high.", "The f shell of La is empty in the free atom, so its count is mixed in from other states, and its weight in the filled states and at the Fermi level depends much on the projection."], "caution": "The crystal's structure or ground state is in some doubt; see the notes after the results.", "values": {"filled_shells": {"La 5d": {"electrons_per_atom": 2.5, "centre_eV": -2.85, "lower_mark_eV": -6.0, "upper_mark_eV": -0.7}, "La 4f": {"electrons_per_atom": 0.2, "centre_eV": -1.84, "lower_mark_eV": -3.6, "upper_mark_eV": -0.5}, "Ni 3d": {"electrons_per_atom": 8.9, "centre_eV": -1.8, "lower_mark_eV": -3.2, "upper_mark_eV": -0.7}, "Ga 4s": {"electrons_per_atom": 1.2, "centre_eV": -7.4, "lower_mark_eV": -8.6, "upper_mark_eV": -3.3}, "Ga 4p": {"electrons_per_atom": 2.5, "centre_eV": -3.43, "lower_mark_eV": -6.8, "upper_mark_eV": -1.0}}, "states_at_the_fermi_level_per_eV_per_atom": 0.38, "mean_states_per_eV_per_atom_in_ranges_from_the_fermi_level": {"−1.5 to 0 eV": 1.78, "−0.3 to 0 eV": 0.57, "0 to 0.3 eV": 0.4, "0 to 1.5 eV": 0.59}, "shares_at_the_fermi_level_percent": {"Ni 3d": 63, "La 5d": 13, "Ga 4p": 11, "La 4f": 2, "Ga 4s": 1, "the rest": 11}, "states_at_the_fermi_level_per_eV_per_atom_of_its_element": {"La 5d": 0.3, "La 4f": 0.035, "Ni 3d": 0.35, "Ga 4s": 0.019, "Ga 4p": 0.24}}, "structure": {"cell": {"a": 5.12, "b": 8.486, "c": 4.022}, "sites": [["La", "2a", 0, 0, 0], ["Ni", "4f", 0.25, 0.25, 0.5], ["Ni", "4i", 0, 0.3296, 0], ["Ga", "2c", 0.5, 0, 0.5]], "relaxed_in": "r²SCAN", "starting_structure": "a guess, made by putting other elements into another crystal's structure, and relaxing or resizing it with learned potentials"}, "ground_state": {"method": "r²SCAN", "program": "our DFT code", "energy_above_hull_meV_per_atom": 0, "magnetic_order": "none"}, "notes_on_the_results": {"notes": ["Within 1.5 eV of the Fermi level the density of states, per eV and atom and averaged over about 0.1 eV, is highest (3.63) at −1.00 eV. It stays above half of that from −1.28 to −0.63 eV. Within 1.5 eV of the Fermi level it is lowest (0.33) at +0.05 eV.", "The remaining notes are on the crystal's structure and ground state.", "Learned potentials relaxed some other structures of this formula and put them higher, and DFT didn't calculate them, so one may still be lower."]}, "run_times": {"this_property": ["Our DFT code, r²SCAN single point with density of states (6 atoms, 576 k-points, 3,600-point k-mesh for the density of states): 16 s on 16 vCPUs (AMD EPYC)."]}}